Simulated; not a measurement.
{"formula": "RaLa2Br8", "space_group": "C2/m", "property": "Bader charges", "method": {"name": "r²SCAN+rVV10, with Bader's analysis of the density", "program": "our DFT code", "known_error": "In our tests on over 100 crystals, our DFT code's and VASP's mean charges of an element differed by 0.01 e in the median, and by about 0.3 e at most, in perchlorates, where our DFT code's match a calculation with all the electrons."}, "notes": ["A Bader charge is not an oxidation state: in a salt it's usually smaller, and in an alloy it also counts how the atoms share the space.", "Our own script averages the atoms' charges, and gives any maximum of the density on a bond between two like atoms of a non-metal or metalloid to those atoms.", "The values leave out spin–orbit coupling.", "The remaining notes are on the crystal's structure and ground state.", "Nearly all the compounds of Ra from which the hull is built are copies of like elements' compounds, so a missing competing phase is likelier than usual.", "The gap of a halide in r²SCAN+rVV10 is typically 25 to 35% too narrow, by our tests.", "With spin–orbit coupling a gap in r²SCAN+rVV10 is usually too narrow, so it needn't be nearer the real one than the gap without."], "values": {"mean_charges_e": {"Ra": 1.65, "La": 2.03, "Br": -0.71}, "mean_basin_volumes_Å3": {"Ra": 32.2, "La": 21.1, "Br": 34.5}}, "structure": {"cell": {"a": 9.213, "b": 13.526, "c": 5.785, "beta": 103.78}, "sites": [["Ra", "2a", 0, 0, 0], ["La", "4h", 0, 0.3195, 0.5], ["Br", "4g", 0, 0.2486, 0], ["Br", "4i", 0.3839, 0, 0.1938], ["Br", "8j", 0.192, 0.1304, 0.5809]], "relaxed_in": "r²SCAN+rVV10", "starting_structure": "a guess, made by putting other elements into a known structure and scaling its cell"}, "ground_state": {"method": "r²SCAN+rVV10", "program": "our DFT code", "energy_above_hull_meV_per_atom": 28, "magnetic_order": "none"}, "run_times": {"this_property": ["Our DFT code, r²SCAN+rVV10 single point with Bader charges (11 atoms, 128 k-points): 19 s on 16 vCPUs (Intel Xeon)."]}}